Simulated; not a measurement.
{"title": "Cl dissolved in TaC, between its sites and at its vacancies", "series": ["Cl in conducting carbides, at vacancies", "Cl in conducting carbides, between the sites", "Light impurities in TaC, at C vacancies", "Light impurities in TaC, at Ta vacancies", "Light impurities in TaC, between the sites"], "method": "Plane-wave PAW DFT in VASP 6.6.1, in a neutral periodic cell of the ideal crystal, of fixed size, with no spin–orbit coupling. The supercells have no spin, though PBEsol tested the guest's main structures for a moment. The learned potentials PET-OMat-S 1.0 and PET-MAD-S 1.6 proposed structures and shaped the optimiser's steps, and give none of the values. r²SCAN relaxed them with quicker settings: a coarse 2×2×2 k-mesh, a smearing of 0.2 eV, a cutoff of 400 eV, and softer PAW datasets, some with fewer semicore shells. Those also gave the guest's force constants, by central differences with the host held still. Its final energies are single points at 500 eV, with the recommended or harder datasets, on a 5×5×5 mesh in the coarse mesh's density (Harris's energy), extrapolated from a smearing of 0.1 eV to none. For those each structure was given any symmetry that it had within 0.1 Å, and stretched to those datasets' lattice, which was relaxed at 800 eV. r²SCAN+rVV10, PBEsol and RPBE gave single points at those structures on the coarse mesh, stretched to each one's own lattice (for r²SCAN+rVV10 only to first order, by the pressure), and take r²SCAN's correction for the mesh and its force constants. Each relaxed its own gases and elements.", "search": "Each potential relaxed the guest from starts all over the crystal and within 2.8 Å of each vacancy, and shook the lowest forms. Forms with a neighbour of another element in the vacancy, and the guest at that neighbour's site, were also sought. r²SCAN screened the unlike low ones by single points, and relaxed the likeliest. A lower form can be missed, and the guest meets no other defect or guest. Twenty random cases were searched again, harder and from another seed but with the same potentials. They gave no lower interstitial, and one trap that was 0.04 eV lower. ", "definitions": "A solution energy is that of putting one guest atom in the crystal, in the lowest form found, and is positive where that costs energy. It's static unless it has the zero-point energies, of the guest and the gas alone. At a vacancy the guest may take the empty site or lie beside it, and the removed atom joins its own pure element (diamond; body-centred cubic Ta), so those energies are lower in a crystal that is poor in that element, and the sites are not for one equilibrium. A binding energy is that gained when an interstitial guest meets a vacancy that is already there. A solubility is the guests per host atom in equilibrium with 1 bar of each named gas, for an ideal gas and guests that don't meet. Above about −2 it only says how far the guest's activity must fall for the solution to be dilute, and any compound that the guest forms with the host would cap it. Values at a temperature count the guest's own harmonic vibrations and its equivalent places, but not the host's vibrations, expansion, melting or changes of phase, which can be worth a decade or two. A relaxation volume is the defect's swelling of the crystal at a fixed shape: the rise in the cell's pressure times its volume, over the bulk modulus for an even scaling of the perfect crystal. A free crystal's can differ much where the crystal is anisotropic or its atoms shift under pressure, and a small one even in sign. The strain energy is roughly what the even swelling would release, and hasn't been taken off.", "known_errors": "We found no sound measurement for this sort of guest and host, so these values are unchecked. In tests, a still finer mesh moved solution and binding energies by up to 0.07 eV (6%) in eight cases, harder datasets at 600 eV by up to 0.04 eV (1%) in six, and a self-consistent density moved five solution energies by up to 0.03 eV (1%). Seventeen metals' vacancies were within 3% of a second program's. The fine mesh's own correction can be 0.6 eV (20 to 60%), so the other methods, which borrow it, aren't wholly independent. The cell's size wasn't tested. Relaxation volumes come from the coarse mesh, and were up to 12% off for five interstitials, and probably about 20% for copper's vacancy, though one doubtful test gave 50%.", "doubts": ["Some of these results are doubtful; see the notes after them."], "host": {"name": "TaC", "structure": "rock salt", "space_group": "Fm-3m (225)", "r²SCAN lattice constants, Å": [4.467, 4.467, 4.467], "r²SCAN bulk modulus, under a uniform stretch with no relaxation, GPa": 339, "supercell": "128 sites, about 13 Å or more from their images", "formation energy, eV per atom": {"r²SCAN": -0.72, "r²SCAN+rVV10": -0.72, "PBEsol": -0.67, "RPBE": -0.64}, "r²SCAN mean Bader charges, e": {"Ta": 1.94, "C": -1.94}}, "forms": {"as an interstitial": {"solution energy, eV": {"from Cl₂ gas": {"static": {"r²SCAN": 8.1, "r²SCAN+rVV10": 8.01, "PBEsol": 8.23, "RPBE": 8.46}, "with zero-point energies": {"r²SCAN": 8.15, "r²SCAN+rVV10": 8.05, "PBEsol": 8.27, "RPBE": 8.5}}, "from HCl, leaving H₂": {"static": {"r²SCAN": 9.08, "r²SCAN+rVV10": 8.97, "PBEsol": 9.17, "RPBE": 9.37}, "with zero-point energies": {"r²SCAN": 9.09, "r²SCAN+rVV10": 8.98, "PBEsol": 9.18, "RPBE": 9.38}}}, "agreement": "r²SCAN, r²SCAN+rVV10, PBEsol and RPBE put the static solution energy from Cl₂ gas from 8.01 to 8.46 eV, a spread of 6% of r²SCAN's value.", "log₁₀ of the solubility in this form": {"under Cl₂": {"100 °C": {"r²SCAN": -114.0, "r²SCAN+rVV10": -112.7, "PBEsol": -115.7, "RPBE": -118.8}, "400 °C": {"r²SCAN": -65.0, "r²SCAN+rVV10": -64.3, "PBEsol": -66.0, "RPBE": -67.7}, "800 °C": {"r²SCAN": -42.2, "r²SCAN+rVV10": -41.8, "PBEsol": -42.8, "RPBE": -43.9}}, "under HCl and H₂": {"100 °C": {"r²SCAN": -127.3, "r²SCAN+rVV10": -125.9, "PBEsol": -128.5, "RPBE": -131.3}, "400 °C": {"r²SCAN": -72.6, "r²SCAN+rVV10": -71.8, "PBEsol": -73.2, "RPBE": -74.8}, "800 °C": {"r²SCAN": -47.1, "r²SCAN+rVV10": -46.6, "PBEsol": -47.5, "RPBE": -48.5}}}, "r²SCAN's lowest form": {"form": "The guest is on a site of C, 0.15 Å from its centre. An atom of C (2.4 Å from the guest) lies off the sites, or shares one.", "guest's nearest atoms' distances, Å": {"C": [2.41, 3.0, 3.08, 3.08, 3.08, 3.08], "Ta": [2.43, 2.43, 2.5, 2.5, 2.64, 2.64]}, "guest's Bader charge, e": -0.83, "guest's Bader volume, Å³": 14.7, "quanta of the guest's vibrations, meV": [36, 39, 45], "relaxation volume, Å³": 22.3, "strain energy of the fixed cell, eV": 0.37, "atoms around the guest (x y z from it, Å)": "C 0.00 -1.70 -1.70; Ta 0.00 -0.09 2.43; Ta 0.00 2.43 -0.09; Ta -2.50 -0.11 -0.11; Ta 2.50 -0.11 -0.11; Ta 0.00 -2.64 0.09; Ta 0.00 0.09 -2.64; C 0.00 2.12 2.12; C 2.22 -0.11 2.13; C -2.22 2.13 -0.11; C 2.22 2.13 -0.11; C -2.22 -0.11 2.13; C 0.00 2.19 -2.34; C 0.00 -2.34 2.19; C 2.24 -2.34 -0.07; C -2.24 -0.07 -2.34; C 2.24 -0.07 -2.34; C -2.24 -2.34 -0.07"}}, "at the C vacancy": {"lone vacancy's formation energy, eV": {"r²SCAN": 0.55, "r²SCAN+rVV10": 0.61, "PBEsol": 0.39, "RPBE": 0.38}, "solution energy, with the making of the vacancy, eV": {"from Cl₂ gas": {"static": {"r²SCAN": 3.14, "r²SCAN+rVV10": 3.0, "PBEsol": 3.09, "RPBE": 3.65}, "with zero-point energies": {"r²SCAN": 3.18, "r²SCAN+rVV10": 3.04, "PBEsol": 3.14, "RPBE": 3.69}}, "from HCl, leaving H₂": {"static": {"r²SCAN": 4.12, "r²SCAN+rVV10": 3.97, "PBEsol": 4.03, "RPBE": 4.56}, "with zero-point energies": {"r²SCAN": 4.13, "r²SCAN+rVV10": 3.98, "PBEsol": 4.04, "RPBE": 4.57}}}, "binding energy, eV": {"static": {"r²SCAN": 5.51, "r²SCAN+rVV10": 5.62, "PBEsol": 5.53, "RPBE": 5.19}, "with zero-point energies": {"r²SCAN": 5.51, "r²SCAN+rVV10": 5.62, "PBEsol": 5.53, "RPBE": 5.19}}, "agreement": "r²SCAN, r²SCAN+rVV10, PBEsol and RPBE put the static binding energy from 5.19 to 5.62 eV, a spread of 8% of r²SCAN's value.", "log₁₀ of the vacancies per host atom that would trap half of the guests": {"100 °C": {"r²SCAN": -73.7, "r²SCAN+rVV10": -75.1, "PBEsol": -73.9, "RPBE": -69.3}, "400 °C": {"r²SCAN": -40.5, "r²SCAN+rVV10": -41.3, "PBEsol": -40.6, "RPBE": -38.1}, "800 °C": {"r²SCAN": -25.1, "r²SCAN+rVV10": -25.6, "PBEsol": -25.2, "RPBE": -23.6}}, "in r²SCAN": {"form": "The guest is on a site of C, 0.0 Å from its centre.", "guest's nearest atoms' distances, Å": {"Ta": [2.51, 2.51, 2.51, 2.51, 2.51, 2.51], "C": [3.15, 3.15, 3.15, 3.15, 3.15, 3.15, 3.15, 3.15, 3.15, 3.15, 3.15, 3.15]}, "guest's Bader charge, e": -0.88, "guest's Bader volume, Å³": 15.1, "quanta of the guest's vibrations, meV": [39, 39, 39], "relaxation volume, Å³": 11.8, "strain energy of the fixed cell, eV": 0.1, "atoms around the guest (x y z from it, Å)": "Ta -2.51 0.00 0.00; Ta 0.00 -2.51 0.00; Ta 0.00 0.00 2.51; Ta 0.00 0.00 -2.51; Ta 0.00 2.51 0.00; Ta 2.51 0.00 0.00; C 0.00 2.23 2.23; C 0.00 -2.23 -2.23; C 2.23 0.00 2.23; C 2.23 -2.23 0.00; C -2.23 0.00 -2.23; C -2.23 2.23 0.00; C 2.23 2.23 0.00; C 2.23 0.00 -2.23; C 0.00 2.23 -2.23; C -2.23 -2.23 0.00; C -2.23 0.00 2.23; C 0.00 -2.23 2.23"}}, "at the Ta vacancy": {"lone vacancy's formation energy, eV": {"r²SCAN": 3.35, "r²SCAN+rVV10": 3.57, "PBEsol": 4.13, "RPBE": 3.33}, "solution energy, with the making of the vacancy, eV": {"from Cl₂ gas": {"static": {"r²SCAN": 7.06, "r²SCAN+rVV10": 7.01, "PBEsol": 7.01, "RPBE": 7.25}, "with zero-point energies": {"r²SCAN": 7.1, "r²SCAN+rVV10": 7.05, "PBEsol": 7.05, "RPBE": 7.29}}, "from HCl, leaving H₂": {"static": {"r²SCAN": 8.04, "r²SCAN+rVV10": 7.98, "PBEsol": 7.95, "RPBE": 8.16}, "with zero-point energies": {"r²SCAN": 8.04, "r²SCAN+rVV10": 7.98, "PBEsol": 7.96, "RPBE": 8.17}}}, "binding energy, eV": {"static": {"r²SCAN": 4.39, "r²SCAN+rVV10": 4.56, "PBEsol": 5.35, "RPBE": 4.54}, "with zero-point energies": {"r²SCAN": 4.4, "r²SCAN+rVV10": 4.57, "PBEsol": 5.35, "RPBE": 4.54}}, "agreement": "r²SCAN, r²SCAN+rVV10, PBEsol and RPBE put the static binding energy from 4.39 to 5.35 eV, a spread of 22% of r²SCAN's value.", "log₁₀ of the vacancies per host atom that would trap half of the guests": {"100 °C": {"r²SCAN": -60.0, "r²SCAN+rVV10": -62.3, "PBEsol": -72.9, "RPBE": -62.0}, "400 °C": {"r²SCAN": -33.6, "r²SCAN+rVV10": -34.9, "PBEsol": -40.7, "RPBE": -34.7}, "800 °C": {"r²SCAN": -21.3, "r²SCAN+rVV10": -22.1, "PBEsol": -25.8, "RPBE": -22.0}}, "in r²SCAN": {"form": "The guest is on a site of C, 0.16 Å from its centre. Site with no atom of its own within 0.7 Å: Ta (2.1 Å from the guest). An atom of C (2.8 Å from the guest) lies off the sites, or shares one.", "guest's nearest atoms' distances, Å": {"Ta": [2.48, 2.48, 2.5, 2.5, 2.61], "C": [2.77, 2.82, 2.82, 3.08, 3.08, 3.14, 3.15, 3.15, 3.19]}, "guest's Bader charge, e": -0.79, "guest's Bader volume, Å³": 15.7, "quanta of the guest's vibrations, meV": [28, 43, 43], "relaxation volume, Å³": 6.3, "strain energy of the fixed cell, eV": 0.03, "atoms around the guest (x y z from it, Å)": "Ta 0.09 -2.48 0.01; Ta 0.09 0.01 -2.48; Ta 0.10 0.03 2.50; Ta 0.10 2.50 0.03; Ta 2.61 0.01 0.01; C -2.64 0.59 0.59; C -2.09 1.89 0.04; C -2.09 0.04 1.89; C -2.06 0.01 -2.30; C -2.06 -2.30 0.01; C 0.15 -2.22 -2.22; C 0.15 2.25 -2.21; C 0.15 -2.21 2.25; C 0.15 2.25 2.25; C 2.37 -2.21 0.02; C 2.37 0.02 -2.21; C 2.34 0.02 2.24; C 2.34 2.24 0.02"}}}, "notes_on_the_results": {"doubts": ["The fixed cell holds 0.37 eV of strain with the lowest interstitial, and in a larger one its energy would probably be lower by half of that or more."]}, "run_times": ["a perfect crystal, relaxed in r²SCAN in VASP, 4 runs (1 to 2 atoms): 60 to 200 s each on 32 vCPUs (AMD EPYC).", "a perfect crystal, relaxed in PBEsol in VASP, 3 runs (1 to 2 atoms): 45 to 65 s each on 32 vCPUs (AMD EPYC, Intel Xeon).", "a perfect crystal, relaxed in RPBE in VASP, 3 runs (1 to 2 atoms): 35 to 79 s each on 32 vCPUs (AMD EPYC, Intel Xeon).", "a perfect crystal, relaxed in r²SCAN+rVV10 in VASP, 3 runs (1 to 2 atoms): 43 to 73 s each on 32 vCPUs (AMD EPYC).", "a reference gas, relaxed in r²SCAN in VASP, with its vibrations, 3 runs (2 atoms): 197 to 272 s each on 16 vCPUs (AMD EPYC).", "a reference gas, relaxed in PBEsol in VASP, with its vibrations, 3 runs (2 atoms): 118 to 195 s each on 16 vCPUs (AMD EPYC).", "a reference gas, relaxed in RPBE in VASP, with its vibrations, 3 runs (2 atoms): 90 to 118 s each on 16 vCPUs (AMD EPYC).", "a reference gas, relaxed in r²SCAN+rVV10 in VASP, with its vibrations, 3 runs (2 atoms): 550 to 918 s each on 16 vCPUs (AMD EPYC).", "single points in r²SCAN and r²SCAN+rVV10 in VASP, with Bader charges by critic2, and r²SCAN's levels on the fine mesh, 7 runs (127 to 129 atoms): 2,503 to 7,299 s each on 32 vCPUs (AMD EPYC, Intel Xeon).", "a PBEsol single point in VASP, on the coarse mesh, 7 runs (127 to 129 atoms): 686 to 982 s each on 16 vCPUs (AMD EPYC, Intel Xeon).", "a RPBE single point in VASP, on the coarse mesh, 7 runs (127 to 129 atoms): 860 to 1,470 s each on 16 vCPUs (AMD EPYC, Intel Xeon).", "a search for forms and paths with the learned potential PET-OMat-S 1.0, which only proposes structures (129 atoms): 2,103 s on 8 vCPUs (Intel Xeon).", "a search for forms and paths with the learned potential PET-MAD-S 1.6, which only proposes structures (129 atoms): 9,908 s on 8 vCPUs (AMD EPYC).", "the choice of the next runs, with any further paths from the learned potential PET-OMat-S 1.0, 4 runs: 7 to 13 s each on 4 vCPUs (AMD EPYC, Intel Xeon).", "a r²SCAN single point in VASP, to screen a proposed structure, 45 runs (127 to 129 atoms): 489 to 1,272 s each on 16 vCPUs (AMD EPYC, Intel Xeon).", "a r²SCAN relaxation in VASP, with the guest's force constants, 8 runs (128 to 129 atoms): 1,551 to 6,039 s each on 32 vCPUs (AMD EPYC, Intel Xeon).", "a r²SCAN search for a saddle in VASP, with the guest's force constants and a descent to its ends (129 atoms): 1,484 s on 32 vCPUs (AMD EPYC).", "a r²SCAN search for a saddle in VASP, from an elastic band, with the guest's force constants and a descent to its ends (129 atoms): 12,836 s on 32 vCPUs (AMD EPYC).", "PBEsol single points in VASP, with and without spin, 4 runs (128 to 129 atoms): 1,201 to 2,493 s each on 16 vCPUs (AMD EPYC, Intel Xeon).", "a search for single sites' forms with the learned potential PET-MAD-S 1.6, which only proposes structures, 2 runs (127 atoms): 612 to 637 s each on 4 vCPUs (AMD EPYC).", "a search for single sites' forms with the learned potential PET-OMat-S 1.0, which only proposes structures, 2 runs (127 atoms): 419 to 481 s each on 4 vCPUs (AMD EPYC).", "a r²SCAN relaxation in VASP, 2 runs (127 atoms): 1,530 to 2,041 s each on 32 vCPUs (AMD EPYC, Intel Xeon).", "a search for the guest's forms at a vacancy with the learned potential PET-OMat-S 1.0, which only proposes structures, 4 runs (128 atoms): 106 to 177 s each on 8 vCPUs (AMD EPYC, Intel Xeon).", "a search for the guest's forms at a vacancy with the learned potential PET-MAD-S 1.6, which only proposes structures, 2 runs (128 atoms): 236 to 244 s each on 8 vCPUs (AMD EPYC)."]}